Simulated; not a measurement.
{"formula": "Sc2AgZn3", "space_group": "Pmm2", "property": "Bader charges", "method": {"name": "r²SCAN, with Bader's analysis of the density", "program": "our DFT code", "known_error": "In our tests on over 100 crystals, our DFT code's and VASP's mean charges of an element differed by 0.01 e in the median, and by about 0.3 e at most, in perchlorates, where our DFT code's match a calculation with all the electrons."}, "notes": ["Sites are numbered by element in the order of the structure's list, and are given only where an element's atoms differ by 0.05 e or more.", "A Bader charge is not an oxidation state: in a salt it's usually smaller, and in an alloy it also counts how the atoms share the space.", "Our own script averages the atoms' charges, and gives any maximum of the density on a bond between two like atoms of a non-metal or metalloid to those atoms.", "Electrons between the atoms, as in an electride, count as an atom's unless the density has a maximum there."], "structure": {"cell": {"a": 3.165, "b": 4.378, "c": 7.653}, "sites": [["Sc", "1a", 0, 0, 0], ["Sc", "1b", 0, 0.5, 0.5036], ["Ag", "1c", 0.5, 0, 0.3365], ["Zn", "1c", 0.5, 0, 0.6752], ["Zn", "1d", 0.5, 0.5, 0.1598], ["Zn", "1d", 0.5, 0.5, 0.8343]], "relaxed_in": "r²SCAN", "starting_structure": "a guess, made by putting other elements into a known structure and scaling its cell"}, "values": {"mean_charges_e": {"Sc": 1.54, "Ag": -1.06, "Zn": -0.67}, "charges_of_unlike_sites_e": {"Zn1": -0.69, "Zn2": -0.58, "Zn3": -0.74}, "mean_basin_volumes_Å3": {"Sc": 12.0, "Ag": 23.3, "Zn": 19.6}}, "ground_state": {"method": "r²SCAN", "program": "our DFT code", "energy_above_hull_meV_per_atom": 38, "magnetic_order": "none"}, "run_times": {"this_property": ["Our DFT code, r²SCAN single point with Bader charges (6 atoms, 840 k-points): 81 s on 4 vCPUs (Intel Xeon)."]}}